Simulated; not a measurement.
{"series": "Adsorption of AlCl3 on bare oxides, beyond DFT", "what_changes": "the oxide", "about": "These values are gathered from the members' own records, and the series may have further members that aren't given here. A pair of members is compared in the methods that have both. The methods disagree on it if two put it in opposite orders, each by more than any stated margin, and it's otherwise too close to tell if one is within that margin. Signs are counted likewise. A percentage is null where the mean size is within the margin. Agreement between methods doesn't show that they're right.", "quantities": [{"quantity": "adsorption energy, in eV", "methods_and_checks": ["Plane-wave PAW DFT, with one adsorbate in a periodic slab's cell. A learned potential proposed the poses, r²SCAN+rVV10 relaxed the best, and the other functionals took its lowest structure, which they relaxed again on metals and left as it was elsewhere, so another form may be lower in them. Each value is for the lowest structure found in which the adsorbate stays whole, counted from the clean slab and the free adsorbate, and is negative for binding. A member that reacted in every start, or in effect in its lowest structure, is missing. Reactions weren't searched for and no barrier was calculated, so a member with no remark on a lower product may be only metastable too. Members can also differ in their cell, as each one's coverage shows, and unlike surfaces in their slab's thickness and in how fully they're ended. The methods beyond DFT are single points on r²SCAN+rVV10's structures. The RPA takes the whole slab and PBEsol's orbitals, and rSE adds renormalised single excitations. A CCSD(T)-corrected value is RPA+rSE's on the slab, or failing that r²SCAN+rVV10's, plus CCSD(T)'s difference from it on a capped cluster."], "members": [{"member": "bare MgO(100)", "note": "0.7 per nm²; Al bonded to the surface's O at 1.78 Å; counted from the monomer, though its vapour can be largely dimers; in r²SCAN+rVV10 its class is unchecked against measurements; in RPA+rSE its class is unchecked against measurements", "RPA+rSE": -2.72, "RPA": -2.58, "r²SCAN+rVV10": -2.9, "rev-vdW-DF2": -2.54, "RPBE-D3": -2.73, "HSE06-D3": -3.26, "ωB97M-V": -2.92}, {"member": "bare α-Al₂O₃(0001)", "note": "0.7 per nm²; Al bonded to the surface's O at 1.88 Å; counted from the monomer, though its vapour can be largely dimers; in r²SCAN+rVV10 its class is unchecked against measurements; in RPA+rSE its class is unchecked against measurements", "RPA+rSE": -5.44, "RPA": -5.31, "r²SCAN+rVV10": -5.7, "rev-vdW-DF2": -5.29, "RPBE-D3": -5.08, "HSE06-D3": -5.88, "ωB97M-V": -5.67}, {"member": "bare α-quartz SiO₂(0001), closed by siloxane bridges", "note": "0.7 per nm²; Al bonded to the surface's O at 2.06 Å; counted from the monomer, though its vapour can be largely dimers; in r²SCAN+rVV10 its class is unchecked against measurements; in CCSD(T) its class is unchecked against measurements", "CCSD(T)-corrected": -0.66, "RPA+rSE": -0.68, "RPA": -0.55, "r²SCAN+rVV10": -0.75, "rev-vdW-DF2": -0.59, "RPBE-D3": -0.56, "HSE06-D3": -0.84, "ωB97M-V": -0.79}, {"member": "bare anatase TiO₂(101)", "note": "0.9 per nm²; Al bonded to the surface's O at 1.77 Å; counted from the monomer, though its vapour can be largely dimers; in r²SCAN+rVV10 its class is unchecked against measurements; in RPA+rSE its class is unchecked against measurements", "RPA+rSE": -2.92, "RPA": -2.42, "r²SCAN+rVV10": -2.72, "rev-vdW-DF2": -2.36, "RPBE-D3": -2.27, "HSE06-D3": -2.86, "ωB97M-V": -2.73}, {"member": "bare Cu₂O(111)", "note": "0.8 per nm²; Cl bonded to the surface's Cu at 2.21 Å; counted from a metastable form of the clean slab; counted from the monomer, though its vapour can be largely dimers; in r²SCAN+rVV10 its class is unchecked against measurements; its own record has a doubt; in RPA+rSE its class is unchecked against measurements", "RPA+rSE": -3.83, "RPA": -3.37, "r²SCAN+rVV10": -3.43, "rev-vdW-DF2": -3.1, "RPBE-D3": -3.04, "HSE06-D3": -3.93, "ωB97M-V": -3.89}, {"member": "bare wurtzite ZnO(10-10)", "note": "0.7 per nm²; Al bonded to the surface's O at 1.87 Å; counted from the monomer, though its vapour can be largely dimers; in r²SCAN+rVV10 its class is unchecked against measurements; in RPA+rSE its class is unchecked against measurements", "RPA+rSE": -3.58, "RPA": -3.31, "r²SCAN+rVV10": -3.75, "rev-vdW-DF2": -3.31, "RPBE-D3": -3.39, "HSE06-D3": -3.89, "ωB97M-V": -3.87}, {"member": "bare β-Ga₂O₃(010)", "note": "0.7 per nm²; Al bonded to the surface's O at 1.82 Å; counted from a metastable form of the clean slab; counted from the monomer, though its vapour can be largely dimers; the search also met a lower product of a reaction, at -4.70 eV in r²SCAN+rVV10; in r²SCAN+rVV10 its class is unchecked against measurements; in RPA+rSE its class is unchecked against measurements", "RPA+rSE": -3.52, "RPA": -3.27, "r²SCAN+rVV10": -3.64, "rev-vdW-DF2": -3.2, "RPBE-D3": -2.76, "HSE06-D3": -3.73, "ωB97M-V": -3.7}, {"member": "bare bixbyite Y₂O₃(111)", "note": "0.5 per nm²; Al bonded to the surface's O at 1.73 Å; counted from the monomer, though its vapour can be largely dimers; the search also met a lower product of a reaction, at -4.56 eV in r²SCAN+rVV10; in r²SCAN+rVV10 its class is unchecked against measurements; in RPA+rSE its class is unchecked against measurements", "RPA+rSE": -3.91, "RPA": -3.87, "r²SCAN+rVV10": -4.09, "rev-vdW-DF2": -3.7, "RPBE-D3": -3.59, "HSE06-D3": -4.34, "ωB97M-V": -4.16}, {"member": "bare monoclinic ZrO₂(-111)", "note": "0.8 per nm²; Al bonded to the surface's O at 1.74 Å; counted from the monomer, though its vapour can be largely dimers; the search also met a lower product of a reaction, at -3.55 eV in r²SCAN+rVV10; in r²SCAN+rVV10 its class is unchecked against measurements; in RPA+rSE its class is unchecked against measurements", "RPA+rSE": -3.39, "RPA": -3.28, "r²SCAN+rVV10": -3.5, "rev-vdW-DF2": -3.09, "RPBE-D3": -2.88, "HSE06-D3": -3.73, "ωB97M-V": -3.61}, {"member": "bare bixbyite In₂O₃(111)", "note": "0.6 per nm²; Al bonded to the surface's O at 1.76 Å; counted from the monomer, though its vapour can be largely dimers; in r²SCAN+rVV10 its class is unchecked against measurements; in RPA+rSE its class is unchecked against measurements", "RPA+rSE": -3.08, "RPA": -3.04, "r²SCAN+rVV10": -3.35, "rev-vdW-DF2": -2.88, "RPBE-D3": -2.74, "HSE06-D3": -3.51, "ωB97M-V": -3.45}, {"member": "bare rutile SnO₂(110)", "note": "0.8 per nm²; Al bonded to the surface's O at 1.90 Å, with 2 Al–Cl bonds much stretched; counted from the monomer, though its vapour can be largely dimers; in r²SCAN+rVV10 its class is unchecked against measurements; its own record has a doubt; in RPA+rSE its class is unchecked against measurements", "RPA+rSE": -3.08, "RPA": -3.06, "r²SCAN+rVV10": -3.47, "rev-vdW-DF2": -2.95, "RPBE-D3": -2.68, "HSE06-D3": -3.59, "ωB97M-V": -3.63}, {"member": "bare hexagonal La₂O₃(0001)", "note": "0.8 per nm²; Al bonded to the surface's O at 1.74 Å; counted from the monomer, though its vapour can be largely dimers; in r²SCAN+rVV10 its class is unchecked against measurements; in RPA+rSE its class is unchecked against measurements", "RPA+rSE": -3.34, "RPA": -3.38, "r²SCAN+rVV10": -3.59, "rev-vdW-DF2": -3.17, "RPBE-D3": -2.92, "HSE06-D3": -3.94, "ωB97M-V": -3.63}, {"member": "bare monoclinic HfO₂(-111)", "note": "0.8 per nm²; Al bonded to the surface's O at 1.74 Å; counted from the monomer, though its vapour can be largely dimers; in r²SCAN+rVV10 its class is unchecked against measurements; in RPA+rSE its class is unchecked against measurements", "RPA+rSE": -3.49, "RPA": -3.37, "r²SCAN+rVV10": -3.6, "rev-vdW-DF2": -3.15, "RPBE-D3": -2.93, "HSE06-D3": -3.79, "ωB97M-V": -3.7}], "agreement": {"margin": 0.05, "all methods": {"on_each_member's_sign": {"agree": 13, "disagree": 0}, "on_each_pair's_order": {"agree": 54, "disagree": 12, "too_close_to_tell": 12}}, "RPA against RPA+rSE": {"on_each_member's_sign": {"agree": 13, "disagree": 0}, "on_each_pair's_order": {"agree": 65, "disagree": 4, "too_close_to_tell": 9}, "mean_difference": 0.167, "mean_absolute_difference_as_percent_of_the_mean_size": 5.2, "mean_absolute_difference_in_changes_between_members_as_percent_of_their_mean_size": 17.4}, "r²SCAN+rVV10 against RPA+rSE": {"on_each_member's_sign": {"agree": 13, "disagree": 0}, "on_each_pair's_order": {"agree": 65, "disagree": 6, "too_close_to_tell": 7}, "mean_difference": -0.116, "mean_absolute_difference_as_percent_of_the_mean_size": 6.3, "mean_absolute_difference_in_changes_between_members_as_percent_of_their_mean_size": 20.8}, "rev-vdW-DF2 against RPA+rSE": {"on_each_member's_sign": {"agree": 13, "disagree": 0}, "on_each_pair's_order": {"agree": 67, "disagree": 4, "too_close_to_tell": 7}, "mean_difference": 0.281, "mean_absolute_difference_as_percent_of_the_mean_size": 8.5, "mean_absolute_difference_in_changes_between_members_as_percent_of_their_mean_size": 18.5}, "RPBE-D3 against RPA+rSE": {"on_each_member's_sign": {"agree": 13, "disagree": 0}, "on_each_pair's_order": {"agree": 65, "disagree": 4, "too_close_to_tell": 9}, "mean_difference": 0.416, "mean_absolute_difference_as_percent_of_the_mean_size": 12.6, "mean_absolute_difference_in_changes_between_members_as_percent_of_their_mean_size": 26.9}, "HSE06-D3 against RPA+rSE": {"on_each_member's_sign": {"agree": 13, "disagree": 0}, "on_each_pair's_order": {"agree": 68, "disagree": 3, "too_close_to_tell": 7}, "mean_difference": -0.332, "mean_absolute_difference_as_percent_of_the_mean_size": 10.3, "mean_absolute_difference_in_changes_between_members_as_percent_of_their_mean_size": 21.2}, "ωB97M-V against RPA+rSE": {"on_each_member's_sign": {"agree": 13, "disagree": 0}, "on_each_pair's_order": {"agree": 71, "disagree": 1, "too_close_to_tell": 6}, "mean_difference": -0.213, "mean_absolute_difference_as_percent_of_the_mean_size": 7.3, "mean_absolute_difference_in_changes_between_members_as_percent_of_their_mean_size": 17.6}}}]}